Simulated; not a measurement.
{"formula": "Lu5Y3O12", "space_group": "I2_12_12_1", "property": "dielectric response", "method": {"name": "r²SCAN perturbation theory, at 0 K", "program": "dft", "known_error": "In our tests against measurements, in r²SCAN, electronic permittivities of main-group and closed-shell compounds were typically 4% too high (65 crystals), and static ones under 20 were 4% off (85, mostly measured at room temperature)."}, "notes": ["The indices and the reflectance, at normal incidence, hold well below the gap and above the vibrations, and the polarisability is by Clausius and Mossotti's relation. A single permittivity is a mean over directions, and the single index and the reflectance follow from the mean electronic permittivity. The principal indices are listed lowest first, and the birefringence is their spread.", "Tensors have x along a and y in the plane of a and b, and a Born tensor is that of the atom at its site's listed position, with a row for each direction of the field. An element's sites are numbered in the structure's order.", "The listed frequencies are harmonic, at Γ and transverse, with each degenerate set given once. Stability away from Γ wasn't calculated.", "The static permittivity is for a cell that keeps its shape, so it leaves out any part from a piezoelectric strain.", "The remaining notes are on the crystal's structure and ground state.", "The gap in r²SCAN is typically 20 to 30% too narrow, by our tests."], "structure": {"cell": {"a": 10.451, "b": 10.452, "c": 10.448}, "sites": [["Lu", "4a", 0.2169, 0, 0.25], ["Lu", "4a", 0.7183, 0, 0.25], ["Lu", "4b", 0.25, 0.7181, 0], ["Lu", "4c", 0, 0.25, 0.2828], ["Lu", "4c", 0, 0.25, 0.7809], ["Y", "4b", 0.25, 0.2187, 0], ["Y", "8d", -0.0003, 0.4983, 0.501], ["O", "8d", 0.0966, 0.141, 0.1317], ["O", "8d", 0.1002, 0.3556, 0.6301], ["O", "8d", 0.1302, 0.0993, 0.8552], ["O", "8d", 0.1306, 0.4003, 0.357], ["O", "8d", 0.1412, 0.3717, 0.8986], ["O", "8d", 0.1436, 0.1307, 0.4006]], "relaxed_in": "r²SCAN", "starting_structure": "a guess, made by putting other elements into another crystal's structure, and relaxing or resizing it with learned potentials"}, "values": {"static_permittivity": 12.8, "electronic_permittivity": 3.82, "ionic_permittivity": 8.97, "refractive_index": 1.95, "principal_refractive_indices": [1.954, 1.955, 1.956], "birefringence": 0.002, "reflectance_below_the_gap": 0.104, "electronic_polarisability_Å3_per_formula_unit": 33.0, "static_permittivity_tensor": [[12.7, 0, 0], [0, 12.9, 0], [0, 0, 12.8]], "electronic_permittivity_tensor": [[3.82, 0, 0], [0, 3.82, 0], [0, 0, 3.83]], "born_charges_e": [{"site": "Lu1", "mean": 3.54, "tensor": [[3.39, 0, 0], [0, 3.52, -0.31], [0, -0.36, 3.72]]}, {"site": "Lu2", "mean": 3.53, "tensor": [[3.36, 0, 0], [0, 3.51, 0.37], [0, 0.41, 3.74]]}, {"site": "Lu3", "mean": 3.54, "tensor": [[3.76, 0, -0.39], [0, 3.33, 0], [-0.35, 0, 3.52]]}, {"site": "Lu4", "mean": 3.54, "tensor": [[3.49, -0.35, 0], [-0.41, 3.8, 0], [0, 0, 3.34]]}, {"site": "Lu5", "mean": 3.54, "tensor": [[3.51, 0.37, 0], [0.41, 3.77, 0], [0, 0, 3.35]]}, {"site": "Y1", "mean": 3.67, "tensor": [[3.84, 0, 0.39], [0, 3.51, 0], [0.35, 0, 3.65]]}, {"site": "Y2", "mean": 3.81, "tensor": [[3.79, -0.44, 0.44], [-0.41, 3.8, 0.44], [0.47, 0.42, 3.84]]}, {"site": "O1", "mean": -2.43, "tensor": [[-2.32, 0.07, 0.22], [0.09, -2.3, -0.29], [0.17, -0.16, -2.67]]}, {"site": "O2", "mean": -2.41, "tensor": [[-2.34, -0.04, 0.27], [-0.08, -2.24, 0.27], [0.2, 0.14, -2.65]]}, {"site": "O3", "mean": -2.41, "tensor": [[-2.66, 0.21, 0.14], [0.27, -2.34, -0.03], [0.26, -0.07, -2.24]]}, {"site": "O4", "mean": -2.4, "tensor": [[-2.65, -0.21, 0.14], [-0.25, -2.32, 0.05], [0.27, 0.09, -2.24]]}, {"site": "O5", "mean": -2.43, "tensor": [[-2.26, 0.24, -0.05], [0.13, -2.67, 0.2], [-0.01, 0.23, -2.36]]}, {"site": "O6", "mean": -2.41, "tensor": [[-2.25, -0.27, -0.08], [-0.13, -2.65, -0.2], [-0.05, -0.26, -2.33]]}], "infrared_active_frequencies_cm-1": [97, 98, 99, 100, 100, 102, 103, 105, 110, 126, 127, 132, 133, 133, 136, 136, 140, 141, 143, 147, 164, 164, 166, 168, 173, 174, 190, 194, 200, 204, 217, 220, 235, 251, 257, 261, 280, 284, 289, 309, 310, 312, 317, 321, 322, 323, 324, 325, 332, 333, 337, 355, 355, 356, 356, 358, 358, 372, 375, 376, 384, 389, 389, 408, 409, 410, 419, 420, 422, 443, 444, 445, 470, 474, 474, 482, 483, 484, 501, 503, 504, 535, 538, 541, 567, 568, 571, 602, 605, 605], "permittivity_that_each_adds": [0.0, 0.01, 0.01, 0.0, 0.02, 0.01, 0.0, 0.0, 0.0, 0.01, 0.0, 0.0, 0.0, 0.0, 0.0, 0.01, 0.02, 0.0, 0.01, 0.02, 0.0, 0.0, 0.0, 0.0, 0.0, 0.0, 0.0, 0.01, 0.0, 0.03, 0.05, 0.01, 0.17, 0.14, 0.03, 0.0, 1.68, 1.55, 1.36, 0.02, 0.02, 0.02, 0.0, 0.01, 0.05, 0.0, 0.01, 0.03, 0.34, 0.42, 0.41, 0.0, 0.01, 0.0, 0.03, 0.01, 0.0, 0.71, 0.71, 0.74, 0.04, 0.0, 0.0, 0.0, 0.0, 0.0, 0.01, 0.02, 0.01, 0.0, 0.0, 0.0, 0.01, 0.02, 0.01, 0.0, 0.0, 0.0, 0.0, 0.0, 0.0, 0.0, 0.0, 0.0, 0.03, 0.04, 0.04, 0.0, 0.0, 0.0], "other_optical_frequencies_cm-1": [97, 105, 108, 121, 144, 163, 201, 220, 235, 315, 329, 335, 360, 366, 368, 388, 393, 402, 408, 437, 453, 522, 577, 585, 587, 598, 600], "highest_polar_longitudinal_frequency_cm-1": 621}, "ground_state": {"method": "r²SCAN", "program": "dft", "energy_above_hull_meV_per_atom": 2, "magnetic_order": "none"}, "notes_on_the_results": {"notes": ["Of the 8.97 that the ions add to the mean permittivity, 1.68 comes from the vibration at 280 cm⁻¹ (kinetic energy 85% O), 1.55 from that at 284 cm⁻¹ (84% O) and 1.36 from that at 289 cm⁻¹ (75% O and 21% Y). The lowest vibration that adds 0.1 or more is at 235 cm⁻¹ (73% Y and 21% O), and adds 0.17. The polar vibrations' mean frequency, weighted by what each adds and taken over inverse squares, is 303 cm⁻¹. That leaves out those under 140 cm⁻¹, which together add only 0.08.", "The lowest optical vibration's kinetic energy is 94% Lu, and the highest one's 97% O."]}, "run_times": {"this_property": ["r²SCAN DFPT Γ-point phonons, permittivity and Born charges with their ground state (40 atoms, 3×3×3 k-mesh, further k-points of its own for the field's response): 6.0 min on 16 vCPUs (AMD EPYC)."]}}